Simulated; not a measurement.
{"formula": "Mg4As2O", "space_group": "I4/mmm", "property": "phonon spectrum", "method": {"name": "harmonic phonons by finite displacements in r²SCAN", "program": "The DFT code for the forces and phonopy 4.13 for the interpolation, with our own scripts for the force constants and sums", "known_error": "In our tests of r²SCAN on insulators without moments, the highest optical frequency at Γ, without any longitudinal shift, was typically 1.3% from the measured one (91 crystals) and the entropy at 298 K 1.2% (62), with nine in ten within about 6 and 4%, but one soft polar mode was 30% too low."}, "notes": ["The force constants are from frozen waves at 10 distinct wavevectors, on a superlattice that is at least 11 Å across.", "The LO–TO splitting is from Born charges and ε∞ found by perturbation theory with r²SCAN.", "The optical frequencies at Γ are without the shift of the longitudinal modes.", "The sums over the modes are given whether or not the crystal survives to each temperature, and leave out anharmonicity and thermal expansion.", "An instability between the calculated wavevectors could be missed, as could a weak one to a uniform strain.", "The Debye temperature is that of a Debye spectrum with the same mean frequency, and can lie far from the usual one, which rests on the sound waves.", "The dispersion's lines are in the reciprocal axes of the conventional cell, and run from Γ up to the wave that doubles the primitive cell. A point with * is interpolated, which is least sure for the lowest branches, and can make a real mode imaginary. At ζ = 0 the longitudinal modes have their shift for that direction.", "Wavevectors q are in the reciprocal axes of the conventional cell.", "The remaining notes are on the crystal's structure and ground state.", "The gap in r²SCAN is typically 20 to 30% too narrow, by our tests."], "structure": {"cell": {"a": 4.089, "c": 13.769}, "sites": [["Mg", "4c", 0, 0.5, 0], ["Mg", "4e", 0, 0, 0.168], ["As", "4e", 0, 0, 0.3602], ["O", "2a", 0, 0, 0]], "relaxed_in": "r²SCAN", "starting_structure": "a guess, made by putting other elements into another crystal's structure, and relaxing or resizing it with learned potentials"}, "values": {"has_imaginary_modes": false, "highest_frequency_cm-1": 560, "optical_frequencies_at_gamma_cm-1": [125, 125, 131, 131, 149, 149, 188, 193, 196, 196, 197, 226, 270, 331, 331, 397, 518, 518], "highest_longitudinal_frequency_at_gamma_cm-1": 560, "frequencies_at_zone_boundary_cm-1": {"q = (0, 0, 1)": [69, 69, 104, 104, 126, 135, 135, 145, 147, 147, 197, 198, 198, 211, 257, 320, 334, 334, 448, 518, 518], "q = (1/2, 0, 1/2)": [71, 111, 111, 114, 125, 137, 140, 155, 168, 193, 205, 229, 251, 255, 276, 291, 311, 328, 420, 509, 516], "q = (1/2, 1/2, 0)": [89, 122, 124, 127, 137, 146, 146, 152, 156, 161, 164, 206, 233, 236, 256, 280, 308, 369, 460, 464, 494]}, "dispersion_cm-1": {"(ζ, 0, 0)": {"ζ = 0": [0, 0, 0, 125, 125, 131, 149, 149, 174, 188, 193, 196, 197, 226, 237, 270, 331, 368, 397, 518, 560], "ζ = 1/4*": [64, 67, 105, 117, 126, 127, 139, 151, 180, 184, 202, 206, 220, 248, 249, 274, 313, 366, 394, 516, 535], "ζ = 1/2": [60, 111, 113, 114, 125, 133, 153, 155, 166, 194, 199, 225, 254, 257, 288, 291, 292, 336, 418, 511, 516], "ζ = 3/4*": [55, 87, 108, 117, 120, 136, 145, 154, 165, 177, 186, 223, 230, 237, 273, 303, 315, 366, 368, 516, 526], "ζ = 1": [69, 69, 104, 104, 126, 135, 135, 145, 147, 147, 197, 198, 198, 211, 257, 320, 334, 334, 448, 518, 518]}, "(ζ, ζ, 0)": {"ζ = 0": [0, 0, 0, 125, 125, 131, 149, 149, 174, 188, 193, 196, 197, 226, 237, 270, 331, 368, 397, 518, 560], "ζ = 1/8*": [41, 55, 84, 110, 132, 132, 144, 153, 186, 188, 196, 197, 206, 229, 239, 274, 323, 378, 383, 510, 550], "ζ = 1/4": [84, 94, 97, 129, 134, 140, 148, 153, 173, 183, 189, 206, 220, 236, 249, 308, 311, 335, 412, 490, 527], "ζ = 3/8*": [102, 118, 119, 125, 135, 137, 156, 159, 160, 162, 167, 207, 231, 238, 254, 294, 306, 356, 442, 470, 506], "ζ = 1/2": [89, 122, 124, 127, 137, 146, 146, 152, 156, 161, 164, 206, 233, 236, 256, 280, 308, 369, 460, 464, 494]}, "(0, 0, ζ)": {"ζ = 0": [0, 0, 0, 125, 125, 131, 131, 149, 149, 193, 196, 196, 197, 205, 270, 313, 331, 331, 450, 518, 518], "ζ = 1/4*": [22, 22, 37, 123, 123, 131, 131, 149, 149, 187, 196, 196, 197, 208, 268, 314, 332, 332, 449, 518, 518], "ζ = 1/2": [43, 43, 73, 117, 117, 133, 133, 148, 148, 175, 197, 197, 197, 210, 263, 317, 332, 332, 449, 518, 518], "ζ = 3/4*": [61, 61, 106, 109, 109, 134, 134, 147, 147, 159, 197, 197, 197, 211, 259, 320, 333, 333, 448, 518, 518], "ζ = 1": [69, 69, 104, 104, 126, 135, 135, 145, 147, 147, 197, 198, 198, 211, 257, 320, 334, 334, 448, 518, 518]}}, "density_of_states": {"bin_width_cm-1": 40, "percent_of_modes": [0, 3, 11, 24, 12, 12, 8, 10, 4, 2, 3, 1, 6, 2]}, "mean_frequency_cm-1": 230, "mean_frequency_by_element_cm-1": {"Mg": 234, "As": 150, "O": 375}, "debye_temperature_of_the_mean_frequency_K": 441, "widest_gap_cm-1": 0, "zero_point_energy_meV_per_atom": 42.8, "vibrational_free_energy_meV_per_atom": {"50 K": 43, "100 K": 40, "200 K": 26, "298 K": 2, "600 K": -111, "1000 K": -321}, "vibrational_entropy_J_per_K_mol_atoms": {"50 K": 1.9, "100 K": 7.7, "200 K": 19.0, "298 K": 27.4, "600 K": 43.7, "1000 K": 56.2}, "isochoric_heat_capacity_J_per_K_mol_atoms": {"50 K": 4.8, "100 K": 12.5, "200 K": 19.6, "298 K": 22.1, "600 K": 24.2, "1000 K": 24.7}, "isochoric_specific_heat_at_298_K_J_per_g_K": 0.588, "mean_on_site_force_constant_N_per_m": {"Mg": 95, "As": 112, "O": 153}, "rms_displacement_along_one_axis_at_298_K_Å": {"Mg": 0.107, "As": 0.083, "O": 0.106}, "rms_displacement_along_one_axis_at_0_K_Å": {"Mg": 0.061, "As": 0.041, "O": 0.062}, "rms_displacement_by_axis_at_298_K_Å": {"Mg": {"c": 0.105, "perpendicular to c": 0.108}, "As": {"c": 0.077, "perpendicular to c": 0.086}, "O": {"c": 0.153, "perpendicular to c": 0.071}}}, "ground_state": {"method": "r²SCAN", "program": "dft", "energy_above_hull_meV_per_atom": 88, "magnetic_order": "none"}, "notes_on_the_results": {"notes": ["The zone's boundary is listed only where a wave doubles the cell. The softest mode there has 57% of its kinetic energy on As and 37% on Mg, and moves the atoms mostly perpendicular to c. Mg moves furthest.", "The spectrum has no gap wider than 6 cm⁻¹."]}, "run_times": {"this_property": ["r²SCAN single point, 9 runs (7 atoms, 256 k-points): 11 to 36 s each on 4 vCPUs (Intel Xeon), summing to 4.6 min.", "r²SCAN single point, 40 runs: from 7 s (14 atoms, 128 k-points) to 43 s (28 atoms, 64 k-points) on 16 vCPUs, summing to 11 min.", "r²SCAN DFPT permittivity and Born charges with their ground state (7 atoms, 147 k-points, 588-point k-mesh for the density and further k-points of its own for the field's response): 83 s on 4 vCPUs (Intel Xeon).", "phonopy, phonon spectrum and thermal properties from given force constants (7 atoms): 2 s on 4 vCPUs (Intel Xeon).", "phonopy, phonon density of states from given force constants (7 atoms): 3 s on 4 vCPUs (AMD EPYC).", "phonopy, phonon dispersion from given force constants (7 atoms): 2 s on 4 vCPUs (AMD EPYC).", "Together these used 3.3 vCPU-hours."]}}